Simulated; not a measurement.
{"material": "R-3m B₁₃C₂(0001) on R-3c AlF₃(0001)", "family": "metals on semiconductors and insulators", "design": {"substrate": "AlF3", "film": "B13C2", "fit": 1}, "method": "One abrupt interface between two stoichiometric slabs in vacuum, at 0 K, with the film strained to the substrate. Indices are on the axes of each space group's standard setting. Each crystal was relaxed beforehand in r²SCAN+rVV10 in VASP. The learned potential PET-MAD ranked its faces and endings, and with D3 chose the arrangement, and but for magnetic metals and some other magnets set the film's thinning and inner displacements and each slab's far face, which DFT holds as they are. r²SCAN+rVV10 in our DFT code (PAW, 480 eV, dipole correction) relaxed up to 6 Å on each side of the interface, and the same atoms of each slab alone, for up to three pairs of endings. The values are those of the pair with the highest work of separation less the cost of its two cuts, which is the potential's less what the bare slabs gain in DFT. Band edges are those of the unstrained bulk crystals in HSE06, plus any spin–orbit shift from r²SCAN in VASP, lined up by the atoms' potentials in each slab's middle, and followed to the interface along any field there.", "check_against_measurements": {"summary": "The barriers were compared with published measurements on 249 pairs, whatever face was measured and with a pair's two barriers related by its measured gap, and were 0.45 eV off for electrons and 0.53 for holes (root mean square), with the largest misses on wide gaps. Their differences between two substrates under one metal beat predicting none, though for electrons only narrowly without the gaps of over 5 eV, but those between two metals on one substrate didn't: they were 0.44 eV off against 0.38, though 70% of those measured at 0.2 eV or more had the right sign. The works were compared with those of 62 pairs, mostly from liquid drops on ceramics or glass and then raised by 28% (the median by which the solid metals' calculated surface energies exceed their liquids' measured surface tensions), and were 0.76 J/m² too high on average, most of all on nitrides, SiC and diamond, and their differences were worse than predicting none (1.04 against 0.54 J/m²). The dipole is unchecked. Where two metals' barriers were calculated to differ by 0.65 eV or more, the measured difference was typically a third of that, so a ranking of metals is the calculation's, and may not hold in real contacts. The 25 electron barriers that were calculated at 0.6 eV or less, with 1.5 eV or more for holes, were 0.5 eV too low on average. About a fifth of the library was added after this comparison: most of its magnets, ordered alloys and semimetals, every crystal of over 24 atoms, and those with Pr, Nd or a noble gas. Eleven electron barriers with those metals, seven of them Cr's, were then 0.77 eV off, or 0.43 without Cr on BN, which was 2.2 eV too low. Three more were stopped unfinished.", "properties": {"electron barrier": {"bar": "missed, with an error in a change of substrate of 0.63 eV, against a bar of 0.40 and 1.31 for predicting no change", "least_change_taken_as_resolved": "0.65 eV"}, "hole barrier": {"bar": "missed, with an error in a change of substrate of 0.80 eV, against a bar of 0.40 and 1.71 for predicting no change", "least_change_taken_as_resolved": "0.8 eV"}}, "failed": {"a barrier's change between two metals on one substrate": "an error of 0.44 eV, against a bar of 0.40 and 0.38 for predicting no change", "work of separation": "an error in a change of 1.04 J/m², against a bar of 0.45 and 0.54 for predicting no change"}}, "known_limit": "Against measurements of liquid metals on crystals with a gap, this method's works of separation did worse than predicting no change. They are those of ideal, clean faces, and can be many times the measured ones, above all on diamond, SiC and nitrides. Our DFT code often warns that a k-mesh, which is shifted off Γ, lacks the crystal's symmetry. For 107 bulk crystals with that warning, the HSE06 gaps were within 0.1 eV of VASP's. Its effect on the slabs is untested.", "warnings": ["Nothing tests how far the two crystals would react in time, or whether this interface could be grown. Other faces, endings or oxygen contents can give very different values."], "caution": "Some of these results are doubtful; see the notes after them.", "substrate": {"formula": "AlF3", "space_group": "R-3c", "lattice_lengths_A": [4.795, 4.795, 12.48], "face": "(0001)", "cells_in_the_ending": 2, "outer_planes_before_relaxing": "F₃, Al₂ at 1.0 Å, F₆ at 2.1 Å", "on_the_relaxed_bare_face": "each element's outermost atom lies at a depth of 0.0 Å for F and 1.4 Å for Al", "hse06_gap_eV": 10.75, "r2scan_rvv10_gap_without_spin_orbit_coupling_eV": 9.22, "spin_orbit_coupling_included": false, "bare_ionisation_energy_eV": 14.49, "bare_electron_affinity_eV": 3.74}, "film": {"formula": "B13C2", "space_group": "R-3m", "lattice_lengths_A": [5.644, 5.644, 12.078], "face": "(0001)", "cells_in_the_ending": 1, "outer_planes_before_relaxing": "B, B₃ at 0.6 Å, B₃C at 1.6 Å, B₃C at 2.4 Å", "on_the_relaxed_bare_face": "each element's outermost atom lies at a depth of 0.0 Å for B and 1.0 Å for C", "note": "The lattice lengths are the unstrained crystal's, and the bare levels the strained film's.", "bare_work_function_eV": 5.14}, "fit": "3 cells of B₁₃C₂(0001) on 4 of AlF₃(0001), with [1-100] along [1-210], in 79.7 Å² and 279 atoms; the film is strained by −1.9% and −1.9% in the plane and +0.9% along its normal", "values": {"electron_barrier_eV": 3.22, "hole_barrier_eV": 7.52, "work_of_separation_J_per_m2": 1.5, "shortest_distance_across_A": 1.42, "interface_dipole_eV": -1.82}, "standard_errors": {}, "definitions": {"electron_barrier_eV": "The substrate's conduction edge less the Fermi level.", "hole_barrier_eV": "The Fermi level less the substrate's valence edge.", "work_of_separation_J_per_m2": "The energy to part the interface into two relaxed slabs, with the film still strained.", "shortest_distance_across_A": "The shortest distance between an atom of the substrate and one of the film.", "interface_dipole_eV": "How far joining raises the film's levels against the substrate's, from where a common vacuum level puts them."}, "search": ["the learned potential PET-MAD, with D3's dispersion, relaxed 96 placings of 6 pairs of endings, and has a work of separation of 1.85 J/m² for this one", "AlF₃(0001) is made neutral by a partly filled outer plane, and ends, before relaxing and in 2 cells of its face, in F₃, Al₂ at 1.0 Å, F₆ at 2.1 Å", "B₁₃C₂ ends, before relaxing and in one cell of its face, in B, B₃ at 0.6 Å, B₃C at 1.6 Å, B₃C at 2.4 Å"], "other_endings": ["in the same DFT with B₁₃C₂ ending in B₃, B₃C at 1.0 Å, B₃C at 1.7 Å, B₃ at 2.7 Å, which ranks 0.16 J/m² behind: electron barrier 3.14 eV, hole barrier 7.61 eV, dipole −1.90 eV and work of separation 1.53 J/m², with a bare work function of 4.97 eV for B₁₃C₂ and B–F nearest across (its joined cell's furthest atom, of F, moved 0.62 Å; less sure, for a rearranged bare slab)", "in the same DFT with AlF₃ ending in F, Al at 1.0 Å, F₅ at 2.1 Å and B₁₃C₂ ending in B₃, B₃C at 1.0 Å, B₃C at 1.7 Å, B₃ at 2.7 Å, which ranks 0.63 J/m² behind: electron barrier 2.49 eV, hole barrier 8.26 eV, dipole −0.36 eV and work of separation 1.01 J/m², with a bare ionisation energy of 13.59 eV for AlF₃, a bare work function of 4.97 eV for B₁₃C₂ and B–F nearest across (its joined cell's furthest atom, of F, moved 1.80 Å; less sure, for a rearranged joined cell, a rearranged bare slab and the start of a reaction or of mixing)"], "bonding": "shortest distance across 1.42 Å (B–F, the film's atom first); contacts within 1.17 times their covalent radii and 0.7 Å of both atoms' shortest: B–F 7.5 per nm² at 1.42–1.48 Å, B–Al 2.5 per nm² at 2.10–2.11 Å", "structure": {"cell_A": [[-9.59, 0.0, 0.0], [4.795, -8.305, 0.0], [0.0, 0.0, 44.8]], "symbols": "F F F Al Al F F F F F F Al Al F F F F F F Al Al F F F F F F Al Al F F F F F F Al Al F F F F F F Al Al F F F F F F Al Al F F F F F F Al Al F F F F F F Al Al F F F F F F Al Al F F F F F F Al Al F F F F F F Al Al F F F F F F Al Al F F F F F F Al Al F F F F F F Al Al F F F F F F Al Al F F F F F F Al Al F F F F F F Al Al F F F B B B C B B B B B B C B B B B B B B C B B B B B B C B B B B B B B C B B B B B B C B B B B B B B C B B B B B B C B B B B B B B C B B B B B B C B B B B B B B C B B B B B B C B B B B B B B C B B B B B B C B B B B B B B C B B B B B B C B B B B B B B C B B B B B B C B B B B", "substrate_atoms": 144, "positions_from_the_learned_potential_A": [[-4.76, -2.75, 6.87], [-1.06, -4.08, 7.47], [0.32, -1.86, 7.08], [-4.78, -2.74, 8.48], [-0.17, -2.9, 8.26], [-1.51, -2.47, 9.37], [0.56, -4.13, 9.4], [-1.46, -5.79, 9.43], [-3.9, -6.66, 9.28], [-4.33, -4.22, 9.27], [0.88, -1.7, 9.46], [-2.36, -1.34, 10.43], [-4.87, -5.57, 10.41], [-0.95, -4.41, 11.47], [-2.9, -2.76, 11.45], [-0.93, -1.12, 11.49], [-5.74, -4.39, 11.46], [-5.27, -6.93, 11.49], [-3.38, -5.26, 11.42], [-2.41, -4.15, 12.5], [-9.58, -0.0, 12.52], [0.96, -3.88, 13.55], [0.48, -1.38, 13.55], [-1.44, -3.04, 13.55], [-3.84, -3.88, 13.55], [-1.91, -5.54, 13.55], [-3.84, -7.19, 13.55], [0.0, -2.77, 14.59], [-4.8, -2.77, 14.59], [-0.96, -1.66, 15.63], [-0.48, -4.15, 15.63], [1.44, -2.5, 15.63], [-3.35, -5.81, 15.63], [-5.28, -4.15, 15.63], [-3.35, -2.5, 15.63], [-2.4, -1.38, 16.67], [-4.8, -5.54, 16.67], [-6.24, -5.26, 17.71], [-4.31, -6.92, 17.71], [0.96, -4.43, 17.71], [-1.44, -5.26, 17.71], [-1.91, -2.77, 17.71], [-3.84, -4.43, 17.71], [0.0, -0.0, 18.75], [-2.4, -4.15, 18.75], [1.44, -3.04, 19.79], [-0.48, -1.38, 19.79], [-5.75, -3.88, 19.79], [-3.35, -3.04, 19.79], [-2.88, -5.54, 19.79], [-0.96, -3.88, 19.79], [0.0, -2.78, 20.83], [-4.79, -2.76, 20.82], [-3.83, -6.66, 21.91], [-4.23, -4.14, 21.84], [0.94, -1.67, 21.93], [-1.42, -2.51, 21.92], [0.49, -4.17, 21.93], [-1.44, -5.83, 21.88], [-4.8, -5.48, 22.85], [-2.37, -1.34, 22.9], [-5.75, -4.27, 23.76], [-5.37, -6.76, 24.0], [-3.43, -5.27, 24.06], [-1.02, -4.52, 23.96], [-2.96, -2.75, 23.95], [-0.89, -0.97, 23.95], [-7.07, -4.14, 24.94], [-2.47, -4.12, 24.98], [-1.85, -5.42, 26.14], [1.02, -3.99, 26.07], [-1.17, -2.79, 25.52], [-2.36, -6.9, 6.87], [1.33, -8.23, 7.47], [2.72, -6.01, 7.08], [-2.38, -6.89, 8.48], [2.22, -7.05, 8.26], [0.88, -6.62, 9.37], [2.95, -8.28, 9.4], [-3.86, -1.64, 9.43], [-6.3, -2.5, 9.28], [-6.73, -0.06, 9.27], [3.28, -5.86, 9.46], [0.04, -5.49, 10.43], [-7.27, -1.41, 10.41], [-3.35, -0.26, 11.47], [-0.5, -6.91, 11.45], [1.46, -5.27, 11.49], [-8.13, -0.23, 11.46], [-7.67, -2.78, 11.49], [-5.78, -1.11, 11.42], [-0.01, -8.3, 12.5], [-7.18, -4.15, 12.52], [3.35, -8.03, 13.55], [2.88, -5.54, 13.55], [0.96, -7.19, 13.55], [-1.44, -8.03, 13.55], [-4.31, -1.38, 13.55], [-6.24, -3.04, 13.55], [2.4, -6.92, 14.59], [-2.4, -6.92, 14.59], [1.44, -5.81, 15.63], [-2.88, -0.0, 15.63], [3.84, -6.65, 15.63], [-5.75, -1.66, 15.63], [-7.68, -0.0, 15.63], [-0.96, -6.65, 15.63], [-0.0, -5.54, 16.67], [-7.19, -1.38, 16.67], [-8.63, -1.11, 17.71], [-6.71, -2.77, 17.71], [-1.44, -0.27, 17.71], [-3.84, -1.11, 17.71], [0.48, -6.92, 17.71], [-6.24, -0.27, 17.71], [2.4, -4.15, 18.75], [-4.8, -0.0, 18.75], [3.84, -7.19, 19.79], [1.91, -5.54, 19.79], [-3.35, -8.03, 19.79], [-0.96, -7.19, 19.79], [-5.28, -1.38, 19.79], [1.44, -8.03, 19.79], [2.4, -6.92, 20.81], [-2.4, -6.92, 20.81], [-6.28, -2.53, 21.84], [-6.73, -0.01, 21.87], [-6.23, -5.78, 21.84], [0.97, -6.67, 21.91], [2.92, -8.29, 21.86], [-3.82, -1.64, 21.86], [-7.19, -1.39, 22.9], [-0.0, -5.59, 22.94], [-8.08, -0.21, 24.04], [-7.67, -2.69, 24.12], [-5.64, -1.22, 23.78], [-3.34, -0.22, 23.93], [-0.56, -6.98, 24.02], [1.47, -5.3, 24.03], [-4.75, -8.07, 24.99], [-4.83, -0.14, 24.96], [-3.62, -1.3, 26.05], [3.12, -8.24, 26.02], [0.88, -7.14, 26.0], [-6.89, -2.78, 37.92], [1.29, -3.6, 37.93], [-8.3, -1.97, 37.93], [-1.44, -2.78, 37.11], [0.07, -2.78, 37.01], [-7.0, -1.32, 37.0], [-6.99, -4.24, 37.0], [-1.37, -0.01, 36.36], [-3.88, -7.0, 36.38], [-8.68, -1.33, 36.38], [-9.43, -0.01, 36.03], [0.7, -2.78, 35.32], [-7.32, -1.87, 35.31], [-7.32, -3.69, 35.31], [-9.42, -0.01, 34.59], [-0.41, -2.78, 33.97], [-6.77, -0.91, 33.97], [-6.77, -4.64, 33.97], [-9.45, -0.01, 33.17], [-7.89, -0.01, 32.88], [-0.63, -1.35, 32.88], [-5.43, -6.97, 32.88], [0.19, -2.78, 32.28], [-7.08, -1.43, 32.28], [-7.07, -4.12, 32.28], [-7.85, -2.78, 31.99], [-2.49, -8.3, 31.17], [-0.93, -1.87, 31.23], [-5.72, -6.42, 31.19], [-7.88, -2.79, 30.57], [-3.62, -8.3, 29.82], [-0.38, -0.82, 29.99], [-5.17, -7.36, 29.83], [-7.89, -2.79, 29.13], [-6.34, -2.77, 28.88], [0.96, -4.16, 28.84], [-8.68, -1.45, 28.86], [-7.85, -0.11, 28.07], [-0.82, -1.43, 28.45], [-5.5, -6.85, 28.11], [-1.45, -2.77, 27.96], [-0.97, -0.01, 27.29], [-4.23, -7.62, 27.01], [0.43, -1.07, 27.19], [-0.69, -2.3, 26.75], [-2.1, -5.55, 37.92], [-3.51, -6.37, 37.93], [-3.51, -4.73, 37.93], [-6.24, -5.55, 37.11], [-4.73, -5.55, 37.01], [-2.2, -4.09, 37.0], [-2.2, -7.01, 37.0], [-6.16, -2.78, 36.36], [-3.88, -1.46, 36.38], [-3.88, -4.1, 36.38], [-4.64, -2.78, 36.03], [-4.1, -5.55, 35.32], [-2.53, -4.64, 35.31], [-2.52, -6.46, 35.31], [-4.62, -2.78, 34.59], [-5.2, -5.55, 33.97], [-1.98, -3.68, 33.97], [-1.97, -7.41, 33.97], [-4.65, -2.78, 33.17], [-3.1, -2.77, 32.88], [-5.42, -4.12, 32.88], [-5.43, -1.44, 32.88], [-4.6, -5.55, 32.28], [-2.28, -4.2, 32.28], [-2.28, -6.89, 32.28], [-3.05, -5.55, 31.99], [-2.48, -2.78, 31.19], [-5.74, -4.65, 31.22], [-5.73, -0.91, 31.21], [-3.18, -5.64, 30.56], [-3.61, -2.82, 29.87], [-5.19, -3.68, 29.91], [-5.17, -1.9, 29.92], [-3.11, -5.6, 29.1], [-1.54, -5.57, 28.89], [-3.85, -6.93, 28.64], [-3.84, -4.23, 28.81], [-3.0, -2.86, 28.16], [-5.53, -4.24, 28.33], [-5.49, -1.35, 28.29], [-6.26, -5.51, 27.73], [-5.81, -2.68, 27.09], [-4.15, -1.98, 27.19], [-4.23, -3.72, 27.05], [-5.74, -4.5, 26.58], [-2.1, -0.01, 37.92], [-3.51, -0.83, 37.93], [1.29, -7.5, 37.93], [-6.24, -0.01, 37.11], [-4.73, -0.01, 37.01], [2.6, -6.86, 37.0], [-2.2, -1.47, 37.0], [-1.37, -5.55, 36.36], [0.91, -4.23, 36.38], [0.91, -6.87, 36.38], [0.16, -5.55, 36.03], [-4.1, -0.01, 35.32], [2.27, -7.41, 35.31], [-2.52, -0.92, 35.31], [0.17, -5.55, 34.59], [-5.2, -0.01, 33.97], [2.82, -6.45, 33.97], [-1.97, -1.88, 33.97], [0.14, -5.55, 33.17], [1.7, -5.54, 32.88], [-0.63, -6.89, 32.88], [-0.64, -4.21, 32.88], [-4.6, -0.01, 32.28], [2.51, -6.97, 32.28], [-2.28, -1.35, 32.28], [-3.05, -0.01, 31.99], [2.31, -5.55, 31.19], [-0.93, -7.43, 31.21], [-0.93, -3.67, 31.21], [-3.17, -0.0, 30.57], [1.19, -5.59, 29.86], [-0.39, -6.47, 29.88], [-0.37, -4.68, 29.92], [-3.12, -0.03, 29.13], [3.23, -8.25, 28.91], [-3.82, -1.41, 28.82], [0.91, -7.0, 28.79], [1.8, -5.58, 28.14], [-0.77, -7.02, 28.19], [-0.7, -4.11, 28.28], [-6.29, -0.07, 27.82], [-0.94, -5.53, 27.27], [0.6, -4.71, 27.24], [0.55, -6.44, 27.2], [-6.04, -0.93, 26.59]], "relaxed_positions_A": [[-4.76, -2.75, 6.87], [-1.06, -4.08, 7.47], [0.32, -1.86, 7.08], [-4.78, -2.74, 8.48], [-0.17, -2.9, 8.26], [-1.51, -2.47, 9.37], [0.56, -4.13, 9.4], [-1.46, -5.79, 9.43], [-3.9, -6.66, 9.28], [-4.33, -4.22, 9.27], [0.88, -1.7, 9.46], [-2.36, -1.34, 10.43], [-4.87, -5.57, 10.41], [-0.95, -4.41, 11.47], [-2.9, -2.76, 11.45], [-0.93, -1.12, 11.49], [-5.74, -4.39, 11.46], [-5.27, -6.93, 11.49], [-3.38, -5.26, 11.42], [-2.41, -4.15, 12.5], [-9.58, -0.0, 12.52], [0.96, -3.88, 13.55], [0.48, -1.38, 13.55], [-1.44, -3.04, 13.55], [-3.84, -3.88, 13.55], [-1.91, -5.54, 13.55], [-3.84, -7.19, 13.55], [0.0, -2.77, 14.59], [-4.8, -2.77, 14.59], [-0.96, -1.66, 15.63], [-0.48, -4.15, 15.63], [1.44, -2.5, 15.63], [-3.35, -5.81, 15.63], [-5.28, -4.15, 15.63], [-3.35, -2.5, 15.63], [-2.4, -1.38, 16.67], [-4.8, -5.54, 16.67], [-6.24, -5.26, 17.71], [-4.31, -6.92, 17.71], [0.96, -4.43, 17.71], [-1.44, -5.26, 17.71], [-1.91, -2.77, 17.71], [-3.84, -4.43, 17.71], [0.0, 0.0, 18.75], [-2.4, -4.15, 18.75], [1.44, -3.04, 19.79], [-0.48, -1.38, 19.79], [-5.75, -3.88, 19.79], [-3.35, -3.04, 19.79], [-2.88, -5.54, 19.79], [-0.96, -3.88, 19.79], [0.0, -2.78, 20.84], [-4.79, -2.76, 20.83], [-3.83, -6.66, 21.9], [-4.24, -4.16, 21.82], [0.96, -1.67, 21.91], [-1.42, -2.51, 21.9], [0.48, -4.16, 21.91], [-1.44, -5.83, 21.86], [-4.8, -5.49, 22.86], [-2.35, -1.37, 22.92], [-5.77, -4.28, 23.73], [-5.4, -6.79, 23.96], [-3.45, -5.26, 24.03], [-1.09, -4.53, 23.96], [-2.99, -2.74, 23.94], [-0.87, -0.95, 23.89], [-7.08, -4.16, 24.96], [-2.6, -4.11, 25.12], [-1.79, -5.49, 26.09], [1.0, -4.02, 26.03], [-1.2, -2.77, 25.46], [-2.36, -6.9, 6.87], [1.33, -8.23, 7.47], [2.72, -6.01, 7.08], [-2.38, -6.89, 8.48], [2.22, -7.05, 8.26], [0.88, -6.62, 9.37], [2.95, -8.28, 9.4], [-3.86, -1.64, 9.43], [-6.3, -2.5, 9.28], [-6.73, -0.06, 9.27], [3.28, -5.86, 9.46], [0.04, -5.49, 10.43], [-7.27, -1.41, 10.41], [-3.35, -0.26, 11.47], [-0.5, -6.91, 11.45], [1.46, -5.27, 11.49], [-8.13, -0.23, 11.46], [-7.67, -2.78, 11.49], [-5.78, -1.11, 11.42], [-0.01, -8.3, 12.5], [-7.18, -4.15, 12.52], [3.35, -8.03, 13.55], [2.88, -5.54, 13.55], [0.96, -7.19, 13.55], [-1.44, -8.03, 13.55], [-4.31, -1.38, 13.55], [-6.24, -3.04, 13.55], [2.4, -6.92, 14.59], [-2.4, -6.92, 14.59], [1.44, -5.81, 15.63], [-2.88, 0.0, 15.63], [3.84, -6.65, 15.63], [-5.75, -1.66, 15.63], [-7.68, 0.0, 15.63], [-0.96, -6.65, 15.63], [0.0, -5.54, 16.67], [-7.19, -1.38, 16.67], [-8.63, -1.11, 17.71], [-6.71, -2.77, 17.71], [-1.44, -0.27, 17.71], [-3.84, -1.11, 17.71], [0.48, -6.92, 17.71], [-6.24, -0.27, 17.71], [2.4, -4.15, 18.75], [-4.8, 0.0, 18.75], [3.84, -7.19, 19.79], [1.91, -5.54, 19.79], [-3.35, -8.03, 19.79], [-0.96, -7.19, 19.79], [-5.28, -1.38, 19.79], [1.44, -8.03, 19.79], [2.39, -6.92, 20.83], [-2.4, -6.93, 20.83], [-6.23, -2.48, 21.88], [-6.7, -0.01, 21.88], [-6.23, -5.79, 21.82], [0.95, -6.65, 21.91], [2.9, -8.31, 21.84], [-3.82, -1.64, 21.86], [-7.2, -1.38, 22.94], [-0.04, -5.54, 22.96], [-8.09, -0.21, 24.0], [-7.66, -2.71, 24.08], [-5.7, -1.16, 23.97], [-3.32, -0.2, 23.87], [-0.56, -6.98, 24.01], [1.45, -5.29, 23.99], [-4.75, -8.07, 25.01], [-4.73, -0.06, 24.93], [-3.88, -1.27, 25.98], [3.12, -8.39, 26.04], [0.93, -7.15, 25.94], [-6.85, -2.88, 37.91], [1.33, -3.7, 37.92], [-8.26, -2.07, 37.92], [-1.4, -2.89, 37.1], [0.11, -2.89, 37.0], [-6.95, -1.42, 36.99], [-6.95, -4.34, 36.99], [-1.33, -0.12, 36.35], [-3.84, -7.1, 36.37], [-8.64, -1.43, 36.37], [-9.39, -0.12, 36.02], [0.74, -2.89, 35.31], [-7.28, -1.98, 35.3], [-7.28, -3.79, 35.3], [-9.38, -0.12, 34.58], [-0.37, -2.88, 33.96], [-6.73, -1.02, 33.96], [-6.73, -4.75, 33.96], [-9.4, -0.12, 33.16], [-7.85, -0.11, 32.87], [-0.59, -1.46, 32.87], [-5.39, -7.08, 32.87], [0.23, -2.89, 32.27], [-7.03, -1.54, 32.27], [-7.03, -4.22, 32.27], [-7.81, -2.88, 31.98], [-2.44, -8.42, 31.17], [-0.9, -1.99, 31.21], [-5.68, -6.54, 31.2], [-7.84, -2.9, 30.57], [-3.54, -8.41, 29.82], [-0.33, -0.94, 29.97], [-5.11, -7.47, 29.84], [-7.84, -2.89, 29.13], [-6.28, -2.88, 28.87], [1.0, -4.25, 28.86], [-8.63, -1.55, 28.86], [-7.83, -0.19, 28.04], [-0.74, -1.55, 28.41], [-5.45, -6.95, 28.13], [-1.41, -2.87, 27.9], [-0.92, -0.11, 27.3], [-4.21, -7.66, 27.01], [0.5, -1.15, 27.17], [-0.63, -2.38, 26.7], [-2.06, -5.65, 37.91], [-3.47, -6.47, 37.92], [-3.47, -4.84, 37.92], [-6.2, -5.65, 37.1], [-4.69, -5.65, 37.0], [-2.16, -4.19, 36.99], [-2.16, -7.11, 36.99], [-6.12, -2.89, 36.35], [-3.84, -1.57, 36.37], [-3.84, -4.2, 36.37], [-4.6, -2.88, 36.02], [-4.06, -5.65, 35.31], [-2.48, -4.75, 35.3], [-2.48, -6.56, 35.3], [-4.58, -2.89, 34.58], [-5.16, -5.65, 33.96], [-1.93, -3.79, 33.96], [-1.93, -7.52, 33.96], [-4.61, -2.88, 33.16], [-3.06, -2.88, 32.87], [-5.38, -4.23, 32.87], [-5.39, -1.54, 32.87], [-4.56, -5.66, 32.27], [-2.24, -4.31, 32.27], [-2.23, -6.99, 32.27], [-3.01, -5.65, 31.98], [-2.45, -2.88, 31.19], [-5.69, -4.76, 31.19], [-5.69, -1.01, 31.21], [-3.06, -5.69, 30.55], [-3.57, -2.9, 29.85], [-5.14, -3.79, 29.89], [-5.14, -1.98, 29.91], [-3.05, -5.67, 29.08], [-1.49, -5.65, 28.87], [-3.79, -7.01, 28.68], [-3.79, -4.31, 28.76], [-2.95, -2.93, 28.11], [-5.49, -4.34, 28.26], [-5.44, -1.46, 28.27], [-6.22, -5.63, 27.73], [-5.75, -2.81, 27.12], [-4.17, -2.07, 27.19], [-4.15, -3.79, 26.99], [-5.8, -4.63, 26.56], [-2.06, -0.12, 37.91], [-3.47, -0.93, 37.92], [1.33, -7.61, 37.92], [-6.2, -0.12, 37.1], [-4.69, -0.12, 37.0], [2.64, -6.96, 36.99], [-2.16, -1.58, 36.99], [-1.33, -5.65, 36.35], [0.96, -4.34, 36.37], [0.95, -6.97, 36.37], [0.2, -5.65, 36.02], [-4.06, -0.12, 35.31], [2.31, -7.52, 35.3], [-2.48, -1.02, 35.3], [0.21, -5.66, 34.58], [-5.16, -0.12, 33.96], [2.86, -6.55, 33.96], [-1.93, -1.98, 33.96], [0.19, -5.65, 33.16], [1.74, -5.65, 32.87], [-0.59, -7.0, 32.87], [-0.59, -4.31, 32.87], [-4.56, -0.12, 32.27], [2.56, -7.07, 32.27], [-2.23, -1.46, 32.27], [-3.01, -0.11, 31.98], [2.34, -5.66, 31.19], [-0.89, -7.53, 31.2], [-0.89, -3.79, 31.21], [-3.07, -0.11, 30.56], [1.22, -5.68, 29.88], [-0.35, -6.57, 29.89], [-0.34, -4.78, 29.92], [-3.07, -0.12, 29.11], [3.29, -8.37, 28.89], [-3.79, -1.47, 28.78], [0.97, -7.08, 28.8], [1.83, -5.66, 28.15], [-0.7, -7.09, 28.17], [-0.66, -4.2, 28.28], [-6.21, -0.11, 27.7], [-0.89, -5.6, 27.25], [0.64, -4.77, 27.25], [0.61, -6.49, 27.21], [-6.44, -1.25, 26.8]], "largest_force_eV_per_A": 0.058}, "notes_on_the_results": {"warnings": ["AlF₃'s bare levels, and so the dipole, are those of its partly filled plane, and may be far from a real surface's. So may the line-up, where the crystals hardly bond.", "The joined cell has rearranged, moving an atom of B in B₁₃C₂ by 1.2 Å, and another search could end elsewhere.", "Alone, the slab of AlF₃ has rearranged, moving an atom of F by 1.5 Å. Its bare levels are that slab's, and the work is measured against it.", "Alone, the slab of B₁₃C₂ has rearranged, moving an atom of B by 1.2 Å. Its bare levels are that slab's, and the work is measured against it."]}, "run_times": ["structure search with the learned potential PET-MAD and D3 (279 atoms): 1,722 s on 16 vCPUs (AMD EPYC).", "r²SCAN+rVV10 potentials and edges of a bulk crystal in our DFT code (8 atoms): 9 s on 16 vCPUs (AMD EPYC).", "HSE06 band edges of a bulk crystal in our DFT code (8 atoms): 10 s on 16 vCPUs (Intel Xeon).", "r²SCAN+rVV10 relaxation of a slab in our DFT code, 8 runs (135 to 279 atoms): 64 to 3,526 s each on 16 vCPUs (AMD EPYC, Intel Xeon).", "r²SCAN+rVV10 single point of a slab in our DFT code, 7 runs (135 to 279 atoms): 65 to 438 s each on 16 vCPUs (Intel Xeon)."]}